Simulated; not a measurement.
{"formula": "Mg2Au9", "space_group": "C2/m", "property": "plasma frequency and Fermi velocity", "method": {"name": "r²SCAN", "program": "The DFT code and BoltzTraP2 26.3.1", "known_error": "In our tests on 28 metals, its plasma frequencies missed the measured ones by 13% in the median and were mostly too high, most of all in the magnets Fe and FeSn, at 1.7 and 2.6 times the measured."}, "notes": ["BoltzTraP2 interpolated the bands from 2570 irreducible k-points. The sums over the Fermi surface are at 300 K, without spin–orbit coupling. The plasma frequency is Drude's, unscreened. All electrons are taken to have one mean free path λ, which isn't calculated. Correlations that make electrons heavier are left out."], "structure": {"cell": {"a": 14.845, "b": 4.103, "c": 6.526, "beta": 106.15}, "sites": [["Mg", "4i", 0.362, 0, 0.8151], ["Au", "2a", 0, 0, 0], ["Au", "4i", 0.0891, 0, 0.4479], ["Au", "4i", 0.1825, 0, 0.9085], ["Au", "4i", 0.2706, 0, 0.365], ["Au", "4i", 0.4539, 0, 0.2609]], "relaxed_in": "r²SCAN", "starting_structure": "a guess, made by putting other elements into another crystal's structure, and relaxing or resizing it with learned potentials"}, "values": {"plasma_frequency_eV": 6.51, "rms_fermi_velocity_1e5_m_per_s": 10.7, "resistivity_times_mean_free_path_1e-16_ohm_m2": 13.0, "lowest_plasma_frequency_eV": 6.09, "highest_plasma_frequency_eV": 6.73, "resistivity_times_mean_free_path_along_best_axis_1e-16_ohm_m2": 12.0, "resistivity_times_mean_free_path_along_worst_axis_1e-16_ohm_m2": 14.8}, "ground_state": {"method": "r²SCAN", "program": "dft", "energy_above_hull_meV_per_atom": 0, "magnetic_order": "none"}, "notes_on_the_results": {"notes": ["The plasma frequency is 6.73 eV at 10° from [10−1], 6.69 along b and 6.09 at 31° from the normal to the ab plane, with a root mean square of 6.51. On their own k-mesh, these sums have 0.25 states per eV and atom at the Fermi level.", "The resistivity times λ is 12.0 × 10⁻¹⁶ Ω m² at 11° from [10−1], 12.6 along b and 14.8 at 32° from the normal to the ab plane, with a harmonic mean of 13.0."]}, "run_times": {"this_property": ["r²SCAN single point with band energies, 9 runs (11 atoms, 240 k-points): from 11 s (bands at 121 k-points) to 33 s (bands at 896 k-points) on 16 vCPUs (AMD EPYC), summing to 3.5 min.", "BoltzTraP2, band interpolation and Boltzmann transport, 4 runs (11 atoms, 5 bands): from 10 s (896 irreducible k-points) to 30 s (2,570 irreducible k-points) on 4 vCPUs (AMD EPYC), summing to 62 s.", "Together these used 61 vCPU-minutes."]}}